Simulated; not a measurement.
{"formula": "NaMg2RuH7", "space_group": "P6_3/mmc", "property": "effective masses", "method": {"name": "r²SCAN without spin–orbit coupling or phonons, as the bare bands' conductivity masses, averaged over each edge's carriers at 300 K", "program": "The DFT code and BoltzTraP2 26.3.1"}, "notes": ["A carrier's mass is the harmonic mean over directions.", "The distance to the next band is the least at one k-point, among the states within 0.1 eV of the edge.", "The remaining notes are on the crystal's structure and ground state.", "The gap in r²SCAN is typically 20 to 30% too narrow, by our tests."], "caution": "Some of these results are doubtful; see the notes after them.", "structure": {"cell": {"a": 4.643, "c": 11.606}, "sites": [["Na", "2b", 0, 0, 0.25], ["Mg", "4f", "1/3", "2/3", 0.0744], ["Ru", "2a", 0, 0, 0], ["H", "2c", "1/3", "2/3", 0.25], ["H", "12k", 0.1684, 0.3368, 0.5855]], "relaxed_in": "r²SCAN", "starting_structure": "a guess, made by putting other elements into another crystal's structure, and relaxing or resizing it with learned potentials"}, "values": {"electron_mass_mₑ": 0.82, "electron_masses_by_direction_mₑ": {"in the ab plane": 0.71, "along c": 1.2}, "electron_density_of_states_mass_mₑ": 1.8, "effective_density_of_conduction_states_at_300_K_per_cm3": 6.1e+19, "conduction_bottom_at": "M", "distance_to_the_next_conduction_band_eV": 0.31, "hole_mass_mₑ": 18, "hole_masses_by_direction_mₑ": {"in the ab plane": 15, "along c": 29}, "hole_density_of_states_mass_mₑ": 28, "effective_density_of_valence_states_at_300_K_per_cm3": 3.7e+21, "valence_top_at": "M", "distance_to_the_next_valence_band_eV": 0.0}, "ground_state": {"method": "r²SCAN", "program": "dft", "energy_above_hull_meV_per_atom": 4, "magnetic_order": "none"}, "notes_on_the_results": {"on_the_method": {"known_error": "We have no test on bands as narrow as its holes', whose masses depend strongly on the functional, and whose real carriers often hop as small polarons."}}, "run_times": {"this_property": ["r²SCAN single point with band energies, 2 runs (22 atoms, 50 k-points): 7 s (bands at 36 k-points) and 8 s (bands at 40 k-points) on 4 vCPUs.", "r²SCAN single point with band energies, 4 runs (22 atoms, 50 k-points): from 7 s (bands at 133 k-points) to 17 s (bands at 118 k-points) on 16 vCPUs, summing to 48 s.", "BoltzTraP2, band interpolation and Boltzmann transport (22 atoms, 8 bands, 303 irreducible k-points): 21 s on 4 vCPUs (AMD EPYC).", "Together these used 15 vCPU-minutes."]}}